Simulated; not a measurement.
{"formula": "RbTiSe2S", "space_group": "P-1", "property": "band gap", "method": {"name": "HSE06, without phonons or spin–orbit coupling, but for the values that name the coupling", "program": "dft", "known_error": "In our tests on 150 semiconductors to which it gave 1 to 4 eV, HSE06 missed the measured gap by 0.3 eV on average, and was up to about 1 eV too narrow in ionic ones."}, "notes": ["HSE06's band edges were sought on its k-mesh, at points where the ground state's bands lie at or near their edges, and where its own levels pointed to a narrower gap. So a place that symmetry doesn't fix is usually taken from those bands, and is only rough.", "Coordinates of k are in the reciprocal axes of the conventional cell."], "caution": "The crystal's structure or ground state is in some doubt; see the notes after the results.", "structure": {"cell": {"a": 6.408, "b": 6.434, "c": 7.959, "alpha": 92.83, "beta": 113.67, "gamma": 110.42}, "sites": [["Rb", "2i", 0.2395, 0.1641, 0.3915], ["Ti", "2i", 0.2178, 0.5121, 0.9357], ["Se", "2i", 0.1992, 0.6195, 0.6293], ["Se", "2i", 0.3354, 0.1966, 0.9702], ["S", "2i", 0.2168, 0.6653, 0.2057]], "relaxed_in": "r²SCAN+rVV10", "starting_structure": "a guess, made by putting other elements into another crystal's structure, and relaxing or resizing it with learned potentials"}, "values": {"band_gap_eV": 1.34, "gap_type": "indirect", "valence_top_at": "zone-boundary point k = (0.5, −0.5, 0)", "conduction_bottom_at": "near k = (−0.55, 0.31, 0.47)", "least_direct_gap_eV": 1.39, "least_direct_gap_at": "zone-boundary point k = (0.5, −0.5, 0)", "band_gap_with_spin_orbit_eV": 1.34}, "ground_state": {"method": "r²SCAN+rVV10", "program": "dft", "energy_above_hull_meV_per_atom": 14, "band_gap_eV": 0.74, "magnetic_order": "none"}, "notes_on_the_results": {"notes": ["Spin–orbit coupling doesn't change the gap in r²SCAN on this structure, and so is taken not to change HSE06's.", "The remaining notes are on the crystal's structure and ground state.", "The crystal's relaxation moved far from the starting structure."]}, "run_times": {"this_property": ["HSE06 single point with band energies (10 atoms, 60 k-points, bands at 6 k-points): 18 s on 16 vCPUs (AMD EPYC).", "r²SCAN single point (10 atoms, 48 k-points): 15 s on 4 vCPUs (Intel Xeon).", "r²SCAN single point (10 atoms, 144 k-points): 6 s on 16 vCPUs (AMD EPYC).", "r²SCAN single point with band energies, 2 runs (10 atoms, 100 k-points): 11 s (bands at 76 k-points) and 13 s (bands at 275 k-points) on 16 vCPUs (Intel Xeon).", "r²SCAN+SOC single point with band energies (10 atoms, 60 k-points, with a search for the band edges over many further k-points): 25 s on 16 vCPUs (Intel Xeon).", "Together these used 20 vCPU-minutes.", "Of these, the runs added for a study of the band edges with spin–orbit coupling (methods run: r²SCAN, r²SCAN+SOC) used 16 vCPU-minutes.", "A calculation may also rest on runs that weren't added for it."]}}